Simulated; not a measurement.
{"formula": "Pt5GaBi", "space_group": "P4/mmm", "property": "Bader charges", "method": {"name": "r²SCAN, with Bader's analysis of the density", "program": "our DFT code", "known_error": "In our tests on over 100 crystals, our DFT code's and VASP's mean charges of an element differed by 0.01 e in the median, and by about 0.3 e at most, in perchlorates, where our DFT code's match a calculation with all the electrons."}, "notes": ["Sites are numbered by element in the order of the structure's list, and are given only where an element's atoms differ by 0.05 e or more.", "A Bader charge is not an oxidation state: in a salt it's usually smaller, and in an alloy it also counts how the atoms share the space.", "Our own script averages the atoms' charges, and gives any maximum of the density on a bond between two like atoms of a non-metal or metalloid to those atoms.", "Electrons between the atoms, as in an electride, count as an atom's unless the density has a maximum there.", "The values leave out spin–orbit coupling."], "values": {"mean_charges_e": {"Pt": -0.36, "Ga": 1.05, "Bi": 0.77}, "charges_of_unlike_sites_e": {"Pt1": -0.29, "Pt2": -0.38}, "mean_basin_volumes_Å3": {"Pt": 18.3, "Ga": 10.1, "Bi": 20.4}}, "structure": {"cell": {"a": 3.969, "c": 7.758}, "sites": [["Pt", "1a", 0, 0, 0], ["Pt", "4i", 0, 0.5, 0.2437], ["Ga", "1c", 0.5, 0.5, 0], ["Bi", "1b", 0, 0, 0.5]], "relaxed_in": "r²SCAN", "starting_structure": "a guess, made by putting other elements into another crystal's structure, and relaxing or resizing it with learned potentials"}, "ground_state": {"method": "r²SCAN", "program": "our DFT code", "energy_above_hull_meV_per_atom": 84, "magnetic_order": "none"}, "run_times": {"this_property": ["Our DFT code, r²SCAN single point with Bader charges (7 atoms, 810 k-points): 36 s on 4 vCPUs (Intel Xeon)."]}}